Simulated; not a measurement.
{"title": "Diffusion of H through Zr, as an interstitial", "series": ["H in elemental metals, between the sites", "Light impurities in Zr, between the sites"], "method": "Plane-wave PAW DFT in VASP 6.6.1, in a neutral periodic cell of the ideal crystal, of fixed size, with no spin–orbit coupling. The supercells have no spin, though PBEsol tested the guest's main structures for a moment. The learned potentials PET-MAD-S 1.6 and PET-OMat-S 1.0 proposed structures and shaped the optimiser's steps, and give none of the values. r²SCAN relaxed them with quicker settings: a coarse 2×2×2 k-mesh, a smearing of 0.2 eV, a cutoff of 400 eV, and softer PAW datasets, some with fewer semicore shells. Those also gave the guest's force constants, by central differences with the host held still. Its final energies are single points at 500 eV, with the recommended or harder datasets, on a 5×5×4 mesh in the coarse mesh's density (Harris's energy), extrapolated from a smearing of 0.1 eV to none. For those each structure was given any symmetry that it had within 0.1 Å, and stretched to those datasets' lattice, which was relaxed at 800 eV. r²SCAN+rVV10, PBEsol and RPBE gave single points at those structures on the coarse mesh, stretched to each one's own lattice (for r²SCAN+rVV10 only to first order, by the pressure), and take r²SCAN's correction for the mesh and its force constants. Each relaxed its own gases and elements.", "search": "Between them the potentials found 6 forms and tried 59 paths. r²SCAN's runs on those that could matter numbered 8 for single points, 2 for relaxations and 2 for searches for saddles. Each new saddle that converged was followed down to its ends. Twenty random cases were searched again, harder and from another seed but with the same potentials. They gave no path that was over 0.02 eV (1%) lower. The guest may push out a host atom that stays near, but the crystal has no other defect. In a real film, grain boundaries are often much faster than the lattice.", "definitions": "A migration barrier is the highest saddle of the lowest path found on which the guest can travel without end in those directions, over its lowest form. Directions are on the conventional cell's three axes. The diffusivity is a lone interstitial's, from harmonic transition-state theory for each hop found, summed over the crystal's network of them. It counts only the guest's own vibrations, and leaves out the host's, tunnelling, recrossing, expansion, melting and changes of phase. The theory fails where a barrier is under a few kT, and an error of 0.1 eV is 0.75 decades at 400 °C. The activation energy and D₀ are those of the tangent to ln D against 1/kT. The permeability is the interstitials' steady flux times a film's thickness, with 1 bar of each named gas on one side and no guest on the other. It assumes a dilute solution, surfaces in equilibrium with the gases, and that no compound of the guest forms, so under a reactive gas it's only a coefficient, to be scaled down to the guest's real activity. A relaxation volume is the defect's swelling of the crystal at a fixed shape: the rise in the cell's pressure times its volume, over the bulk modulus for an even scaling of the perfect crystal. A free crystal's can differ much where the crystal is anisotropic or its atoms shift under pressure, and a small one even in sign. The strain energy is roughly what the even swelling would release, and hasn't been taken off.", "known_errors": "The main method was set against measurements of hydrogen in metals: 7 activation energies were off by 22% on average (0.05 eV, at worst 0.19, and 5 too high), and their changes between hosts by 44%, with the right sign in 11 of the 12 large ones; 6 diffusivities were off by 0.3 decades on average (at worst 0.6, and 4 too high). That missed our marks for the activation energies. Any other quantity here is unchecked. In tests, a still finer mesh moved barriers by up to 0.04 eV (3%) in eight cases, harder datasets at 600 eV by up to 0.01 eV (1%) in six, and a self-consistent density by as much in five. The fine mesh's own correction can be 0.2 eV (about 10%), so the path that the coarse one chose may not be quite the lowest. The cell's size wasn't tested. Relaxation volumes come from the coarse mesh, and were up to 12% off for five interstitials, and probably about 20% for copper's vacancy, though one doubtful test gave 50%. A hop that seemed to lie well under the highest had only one single point, which can miss its top.", "host": {"name": "Zr", "structure": "hexagonal close-packed", "space_group": "P6_3/mmc (194)", "r²SCAN lattice constants, Å": [3.245, 3.245, 5.156], "r²SCAN bulk modulus, under a uniform stretch with no relaxation, GPa": 96, "supercell": "96 sites, about 13 Å or more from their images"}, "traps": "In r²SCAN, a vacancy binds this guest by 0.28 eV. Such traps lower the effective diffusivity, but not the steady permeation by interstitials.", "values": {"migration barrier in all three dimensions, eV": {"static": {"r²SCAN": 0.47, "r²SCAN+rVV10": 0.48, "PBEsol": 0.43, "RPBE": 0.42}, "with zero-point energies": {"r²SCAN": 0.45, "r²SCAN+rVV10": 0.47, "PBEsol": 0.47, "RPBE": 0.38}}, "agreement": "r²SCAN, r²SCAN+rVV10, PBEsol and RPBE put the lowest static barrier from 0.42 to 0.48 eV, a spread of 13% of r²SCAN's value.", "diffusivity in the fastest direction": {"direction, in r²SCAN at 400 °C": "All lie within 0.2 decades.", "log₁₀ D, with D in m²/s": {"100 °C": {"r²SCAN": -12.5, "r²SCAN+rVV10": -12.7, "PBEsol": -12.5, "RPBE": -11.7}, "400 °C": {"r²SCAN": -9.7, "r²SCAN+rVV10": -9.8, "PBEsol": -9.7, "RPBE": -9.2}, "800 °C": {"r²SCAN": -8.4, "r²SCAN+rVV10": -8.4, "PBEsol": -8.4, "RPBE": -8.1}}, "activation energy at 400 °C, eV": {"r²SCAN": 0.47, "r²SCAN+rVV10": 0.49, "PBEsol": 0.47, "RPBE": 0.41}, "log₁₀ D₀ at 400 °C, with D₀ in m²/s": {"r²SCAN": -6.1, "r²SCAN+rVV10": -6.1, "PBEsol": -6.1, "RPBE": -6.1}}, "diffusivity in the slowest direction": {"direction, in r²SCAN at 400 °C": "All lie within 0.2 decades.", "log₁₀ D, with D in m²/s": {"100 °C": {"r²SCAN": -12.5, "r²SCAN+rVV10": -12.7, "PBEsol": -12.6, "RPBE": -11.7}, "400 °C": {"r²SCAN": -9.7, "r²SCAN+rVV10": -9.8, "PBEsol": -9.7, "RPBE": -9.3}, "800 °C": {"r²SCAN": -8.4, "r²SCAN+rVV10": -8.5, "PBEsol": -8.4, "RPBE": -8.2}}, "activation energy at 400 °C, eV": {"r²SCAN": 0.46, "r²SCAN+rVV10": 0.48, "PBEsol": 0.46, "RPBE": 0.4}, "log₁₀ D₀ at 400 °C, with D₀ in m²/s": {"r²SCAN": -6.3, "r²SCAN+rVV10": -6.3, "PBEsol": -6.2, "RPBE": -6.2}}, "r²SCAN's diffusivity of deuterium over that of H": {"100 °C": 0.82, "400 °C": 0.78, "800 °C": 0.74}, "log₁₀ of the permeability in the fastest direction, in atoms m⁻¹ s⁻¹": {"under H₂": {"100 °C": {"r²SCAN": 20.1, "r²SCAN+rVV10": 20.4, "PBEsol": 20.8, "RPBE": 17.8}, "400 °C": {"r²SCAN": 19.8, "r²SCAN+rVV10": 20.0, "PBEsol": 20.2, "RPBE": 18.6}, "800 °C": {"r²SCAN": 19.7, "r²SCAN+rVV10": 19.8, "PBEsol": 19.9, "RPBE": 18.9}}}}, "the lowest form, in r²SCAN": {"note": "This is the lowest form only without vibrations. With zero-point energies one whose nearest atoms are 6 Zr lies 0.01 eV under it, and the values with vibrations count that one.", "form": "The guest lies 1.97 Å from the nearest site, which is one of Zr.", "guest's nearest atoms' distances, Å": {"Zr": [2.01, 2.01, 2.01, 2.05]}, "guest's Bader charge, e": -0.9, "guest's Bader volume, Å³": 6.6, "quanta of the guest's vibrations, meV": [135, 159, 159], "relaxation volume, Å³": 3.3, "strain energy of the fixed cell, eV": 0.0, "atoms around the guest (x y z from it, Å)": "Zr 1.66 -0.96 0.63; Zr -1.66 -0.96 0.63; Zr 0.00 1.91 0.63; Zr 0.00 0.00 -2.05; Zr 0.00 0.00 3.23; Zr 3.25 1.88 0.60; Zr -3.25 1.88 0.60; Zr 0.00 -3.75 0.60"}, "the highest saddle for travel in all three dimensions, in r²SCAN": {"on a hop in which": "the guest moves 2.0 Å", "form": "The guest lies 1.8 Å from the nearest site, which is one of Zr.", "guest's nearest atoms' distances, Å": {"Zr": [1.92, 1.94, 1.94]}, "guest's Bader charge, e": -0.84, "guest's Bader volume, Å³": 6.7, "quanta of the guest's vibrations across the path, meV": [184, 191], "relaxation volume, Å³": 4.1, "strain energy of the fixed cell, eV": 0.0, "atoms around the guest (x y z from it, Å)": "Zr 0.80 -0.46 -1.69; Zr -0.93 -1.37 1.02; Zr 0.72 1.49 1.02; Zr 2.37 -1.37 1.03; Zr -2.56 -0.42 -1.61; Zr -0.92 2.43 -1.61; Zr -2.60 1.50 1.00; Zr 0.73 -0.42 3.57"}, "path": {"about": "These hops can be repeated without end, with any steps between forms that differ by under 0.35 Å, which are taken to have no barrier and aren't listed. Energies here are r²SCAN's with the quicker settings, which can be 0.1 eV or more off, over form A, which is the lowest. A form with no energy wasn't fully relaxed in DFT, and its shape may be a learned potential's.", "forms": {"A": {"energy, eV": 0.0, "form": "The guest lies 1.97 Å from the nearest site, which is one of Zr.", "guest's nearest atoms' distances, Å": {"Zr": [2.01, 2.01, 2.01, 2.05]}}, "B": {"energy, eV": 0.05, "form": "The guest lies 2.27 Å from the nearest site, which is one of Zr.", "guest's nearest atoms' distances, Å": {"Zr": [2.3, 2.3, 2.3, 2.3, 2.3, 2.3]}}}, "hops": [{"from": "A", "to": "B", "in which": "the guest moves 2.0 Å", "top, eV": 0.48}, {"from": "B", "to": "A", "in which": "the guest moves 2.0 Å", "top, eV": 0.48}]}, "run_times": ["a perfect crystal, relaxed in r²SCAN in VASP, 3 runs (2 atoms): 58 to 210 s each on 32 vCPUs (AMD EPYC, Intel Xeon).", "a perfect crystal, relaxed in PBEsol in VASP, 2 runs (2 atoms): 96 to 105 s each on 32 vCPUs (AMD EPYC).", "a perfect crystal, relaxed in RPBE in VASP, 2 runs (2 atoms): 82 to 94 s each on 32 vCPUs (AMD EPYC).", "a perfect crystal, relaxed in r²SCAN+rVV10 in VASP, 2 runs (2 atoms): 216 to 293 s each on 32 vCPUs (AMD EPYC).", "a reference gas, relaxed in r²SCAN in VASP, with its vibrations (2 atoms): 197 s on 16 vCPUs (AMD EPYC).", "a reference gas, relaxed in PBEsol in VASP, with its vibrations (2 atoms): 195 s on 16 vCPUs (AMD EPYC).", "a reference gas, relaxed in RPBE in VASP, with its vibrations (2 atoms): 90 s on 16 vCPUs (AMD EPYC).", "a reference gas, relaxed in r²SCAN+rVV10 in VASP, with its vibrations (2 atoms): 550 s on 16 vCPUs (AMD EPYC).", "single points in r²SCAN and r²SCAN+rVV10 in VASP, with Bader charges by critic2, and r²SCAN's levels on the fine mesh, 5 runs (96 to 97 atoms): 3,842 to 7,620 s each on 32 vCPUs (AMD EPYC, Intel Xeon).", "a PBEsol single point in VASP, on the coarse mesh, 5 runs (96 to 97 atoms): 972 to 1,490 s each on 16 vCPUs (AMD EPYC, Intel Xeon).", "a RPBE single point in VASP, on the coarse mesh, 5 runs (96 to 97 atoms): 917 to 1,841 s each on 16 vCPUs (AMD EPYC, Intel Xeon).", "a search for forms and paths with the learned potential PET-MAD-S 1.6, which only proposes structures (97 atoms): 647 s on 8 vCPUs (AMD EPYC).", "a search for forms and paths with the learned potential PET-OMat-S 1.0, which only proposes structures (97 atoms): 477 s on 8 vCPUs (AMD EPYC).", "the choice of the next runs, with any further paths from the learned potential PET-MAD-S 1.6, 4 runs: 2 to 3 s each on 4 vCPUs (AMD EPYC, Intel Xeon).", "a r²SCAN single point in VASP, to screen a proposed structure, 8 runs (97 atoms): 1,100 to 3,136 s each on 16 vCPUs (AMD EPYC, Intel Xeon).", "a r²SCAN relaxation in VASP, with the guest's force constants, 2 runs (97 atoms): 3,044 to 3,145 s each on 32 vCPUs (AMD EPYC).", "a r²SCAN search for a saddle in VASP, with the guest's force constants and a descent to its ends, 2 runs (97 atoms): 6,766 to 12,835 s each on 32 vCPUs (AMD EPYC, Intel Xeon).", "PBEsol single points in VASP, with and without spin, 2 runs (97 atoms): 2,700 to 2,727 s each on 16 vCPUs (AMD EPYC)."]}